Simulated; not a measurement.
{"reaction": "SiH2I2 + (CH3)2NNH2 → SiHI2NHN(CH3)2 + H2", "what": "Protolysis in the gas: the CH3N(CH3)NH of (CH3)2NNH2 takes the place of H on Si, and that leaves with its H.", "about": "One reaction of two uncharged molecules in the gas. The first is a precursor for atomic layer or chemical vapour deposition, a fragment of one or the product of its earlier exchanges, and the other a co-reactant, etchant, by-product or radical that it may meet. Such reactions run where doses overlap, and are only analogues of those on a surface. The reaction was listed by rule, so the same pair may react faster in another way, and its molecules may never have been made. Each is taken as a monomer, though some, such as BH3 and many of Al's, dimerise. Formulas show which atoms are joined, and no multiple bonds.", "method": {"program": "PySCF 2.15.1, in Gaussian basis sets with density fitting. Elements beyond Kr have scalar-relativistic core potentials, and lighter ones no relativity.", "search": "The learned potential OrbMol-v2 searched each molecule's shapes, conformers and spins. It sought the path from random guesses with the bonds half made, and by drawing the free molecules together, and followed each saddle down on both sides. Isomers of one complex are taken to interconvert freely.", "structures": "The lowest few forms of each molecule and the lowest path's saddles were relaxed in ωB97X-D3(BJ), in def2-TZVP with def2-SVP on C and H. So were that path's intermediates, and the reactants' complex and the deepest one where the potential binds them by over 34 kJ/mol, in one whole spin. That functional also gave the harmonic vibrations (by finite differences), the dipoles, the Mayer bond orders and the Hirshfeld charges, whose free atoms are spherical, spin-restricted Hartree–Fock ones.", "energies": "Single points on those structures in def2-TZVPD, with no counterpoise correction. ωB97M-V is the main method, and each molecule has the spin that is lowest in it. Open shells are unrestricted, and so is a singlet saddle, pair's complex or molecule with a partly filled d shell, where ωB97X-D3(BJ) finds that lower. Those states were tested for stability only in that functional, from which the others start. The d⁰ molecules of Cr, Ru and Os were tested too, unless a doubt says otherwise, but are taken as open shells only where all four functionals prefer that by 8 kJ/mol or more, since exact exchange favours it. Other singlet molecules are restricted and untested. r²SCAN has no exact exchange, and usually puts barriers too low. Spin–orbit coupling is left out, but for the levels of free O, OH and halogen atoms, which are from separate first-order PBE0 runs in our DFT code.", "CCSD(T)": "On restricted Hartree–Fock orbitals with a frozen core, in def2-TZVPP, plus MP2's change on going to def2-QZVPP. It isn't extrapolated to a complete basis. Transition metals' outer s and p shells, and the d shells of Ga to Br and In to I, are correlated in these valence bases with no counterpoise correction, which overbinds their saddles and complexes (by up to 26 kJ/mol, or 39%, in a few tests in MP2).", "thermal_terms": "Ideal gases at 1 bar, of rigid rotors with unscaled harmonic vibrations, each in one conformer. The entropy of modes under about 100 cm⁻¹ is damped by Grimme's formula. All the methods share these terms.", "rates": "Transition-state theory from the free reactants over each saddle, with Eckart's tunnelling. That is in series with their meeting, as hard spheres 5 Å across, and with the products' parting, by detailed balance with such a meeting (or for a single product, with its falling apart at kT/h). They're forward rates, in the limit of high pressure, with any complex in a steady state. An error of 10 kJ/mol changes one eightfold at 300 °C. The shared entropies' error can be tenfold too, and isn't in the spread."}, "known_errors": ["Against measurements on small molecules, ωB97M-V missed three of our five marks. Its reaction enthalpies are off by 7 kJ/mol on average (8%) in 27 cases with no transition metal, which passed, and by 20 (24%) in 14 with one, which missed. Its 16 rates of abstraction are off threefold on average, which passed. Its 12 other rates are off twentyfold, and their changes between like cases by 106%, which missed. The worst are its only two of transition metals: Ti(NMe2)4 with NH3 is ten million times too slow, for no known reason, and Fe(CO)4 with H2, which changes spin, 20,000 times too fast. Its 20 activation energies are off by 7 kJ/mol (42%), which missed. In that order CCSD(T), which lacks that Ti case, is off by 6%, 16%, elevenfold, eightfold and 21%. Four more cases have no calculated rate. Nearly all the rates are of silanes and germanes, and none is of Mo, W, Ru, Rh or Ir, nor of an exchange between centres, a silylation, an addition to an oxo or a transfer of O.", "In 47 random cases with a rate, most of them small, a separate search from other random starts gave one over ten times higher in 1 (2%), by 300,000 times, and over ten times lower in 2.", "DFT refines only the potential's lowest saddle for a stage, unless that fails. "], "molecules": {"SiH2I2": {"spin": "singlet", "reacting_bonds": ["Si–H 1.48 Å, order 0.94"], "charges_e": ["Si +0.24"], "dipole_D": 0.84, "symmetry_number": 2}, "(CH3)2NNH2": {"spin": "singlet", "reacting_bonds": ["H–N 1.01 Å, order 0.99"], "dipole_D": 1.7, "symmetry_number": 1}, "SiHI2NHN(CH3)2": {"spin": "singlet", "reacting_bonds": ["Si–N 1.70 Å, order 1.23; summed over that group's 2 donor atoms, 1.28"], "charges_e": ["Si +0.29"], "dipole_D": 3.09, "symmetry_number": 1}, "H2": {"spin": "singlet", "reacting_bonds": ["H–H 0.76 Å, order 1.00"], "dipole_D": 0.0, "symmetry_number": 2}}, "reaction_enthalpy_at_298_K_kJ_mol": {"ωB97M-V": -63.2, "PW6B95-D3(BJ)": -61.5, "PBE0-D3(BJ)": -59.1, "r²SCAN-D4": -65.1, "CCSD(T)": -64.3, "range": "6.0 kJ/mol, 10% of their mean size", "signs": "agree"}, "of_which_zero_point_kJ_mol": -20.8, "reaction_entropy_at_298_K_J_mol_K": -51.7, "ωB97M-V_reaction_free_energy_at_1_bar_kJ_mol": {"100 °C": -43.2, "200 °C": -37.5, "300 °C": -32.1, "400 °C": -26.8}, "paths": [{"whole_spin": "singlet", "tries": 176, "path": "The lowest found. A lower one may exist.", "stages": [{"saddle_between": "the reactants' complex and the products' complex, by descents on the potential, whose saddle is like this one", "imaginary_mode_cm-1": "1547i", "enthalpy_over_the_free_reactants_at_298_K_kJ_mol": {"ωB97M-V": 135.6, "PW6B95-D3(BJ)": 133.3, "PBE0-D3(BJ)": 121.2, "r²SCAN-D4": 120.6, "CCSD(T)": 140.2, "range": "19.6 kJ/mol, 15% of their mean size", "signs": "agree"}, "of_which_zero_point_kJ_mol": -7.1, "entropy_at_298_K_J_mol_K": -182.8, "parting": ["Si–H 1.77 Å, order 0.52", "H–N 1.26 Å, order 0.40"], "forming": ["Si–N 1.84 Å, order 0.81; summed over that group's 2 donor atoms, 0.84", "H–H 1.09 Å, order 0.41"], "other_bonds_between_the_two": ["Si–H 1.85 Å, order 0.20"], "charge_on_the_first_reactants_atoms_e": -0.18, "structure_Å": "I 0.00 0.00 0.00; Si -0.98 -2.33 -0.11; H -2.33 -1.93 0.32; H -1.73 -3.89 -0.50; I 0.56 -3.47 1.36; C -0.11 -3.87 -3.70; H 0.73 -4.50 -4.03; H -0.30 -3.10 -4.47; H -1.00 -4.50 -3.59; N 0.24 -3.28 -2.41; C 1.46 -2.49 -2.46; H 1.36 -1.62 -3.14; H 2.27 -3.13 -2.81; H 1.71 -2.12 -1.46; N -0.86 -2.52 -1.94; H -1.62 -3.41 -1.47; H -1.06 -1.69 -2.51"}], "lowest_complexes_found": [{"what": "the reactants' complex", "enthalpy_over_the_free_reactants_at_298_K_kJ_mol": {"ωB97M-V": -32.2, "PW6B95-D3(BJ)": -29.0, "PBE0-D3(BJ)": -31.9, "r²SCAN-D4": -28.0, "range": "4.2 kJ/mol, 14% of their mean size", "signs": "agree"}, "entropy_at_298_K_J_mol_K": -172.2, "parting": ["Si–H 1.48 Å, order 0.90", "H–N 1.02 Å, order 0.98"], "forming": ["Si–N 2.32 Å, order 0.36", "H–H 2.11 Å, order 0.00"], "charge_on_the_first_reactants_atoms_e": -0.21}]}], "rates": {"°C": [100, 200, 300, 400], "log10_rate_constant_cm3_per_molecule_and_s": {"ωB97M-V": [-34.1, -30.4, -27.9, -26.1], "PW6B95-D3(BJ)": [-33.8, -30.2, -27.7, -25.9], "PBE0-D3(BJ)": [-32.1, -28.8, -26.6, -24.9], "r²SCAN-D4": [-32.0, -28.8, -26.5, -24.9], "CCSD(T)": [-34.7, -30.9, -28.3, -26.4], "range": [2.7, 2.1, 1.8, 1.5]}, "ωB97M-V_log10_chance_per_collision": [-24.6, -21.0, -18.5, -16.7], "ωB97M-V_limited_at_300_°C_by": "a saddle", "ωB97M-V_tunnelling_factor_at_the_highest_saddle": [8.5, 3.1, 2.0, 1.7]}, "run_times": ["search over shapes, conformers and spins, with the learned potential OrbMol-v2, 4 runs (2 to 15 atoms): 12 to 31 s each on 4 vCPUs (AMD EPYC, Intel Xeon).", "ωB97X-D3(BJ) relaxations and vibrations, and single points in four functionals, in PySCF, 3 runs (2 to 12 atoms): 8 to 291 s each on 4 vCPUs (AMD EPYC).", "ωB97X-D3(BJ) relaxations and vibrations, and single points in four functionals, in PySCF (15 atoms): 1,163 s on 8 vCPUs (Intel Xeon).", "search for a reaction's path, with the learned potential OrbMol-v2, 2 runs (17 atoms): 475 to 596 s each on 16 vCPUs (AMD EPYC).", "ωB97X-D3(BJ) saddle search and vibrations, and single points in four functionals, in PySCF (17 atoms): 1,376 s on 8 vCPUs (AMD EPYC).", "ωB97X-D3(BJ) relaxation of a complex, its vibrations, and single points in four functionals, in PySCF (17 atoms): 1,450 s on 8 vCPUs (AMD EPYC).", "CCSD(T) in a triple-zeta basis, and MP2 in that and a quadruple-zeta one, in PySCF, 2 runs (15 to 17 atoms): 2,757 to 3,013 s each on 32 vCPUs (AMD EPYC).", "CCSD(T) in a triple-zeta basis, and MP2 in that and a quadruple-zeta one, in PySCF, 2 runs (5 to 12 atoms): 122 to 357 s each on 8 vCPUs (AMD EPYC).", "CCSD(T) in a triple-zeta basis, and MP2 in that and a quadruple-zeta one, in PySCF (2 atoms): 4 s on 4 vCPUs (AMD EPYC)."]}